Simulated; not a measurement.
{"formula": "Sr6Bi2Ga12O27", "space_group": "R3", "property": "orbital make-up of the electronic states", "method": {"name": "r²SCAN, with Löwdin's projections of the states", "program": "our DFT code", "known_error": "In our tests on 61 crystals, our DFT code and VASP agreed within 0.05 eV on a centre and 1 point on a share nine times in ten, but another choice of orbitals often changes a share by 10 to 60% of itself, and typically moves a centre by 0.1 eV, or by 0.3 for an early metal's d and 0.7 for a metal's p."}, "notes": ["Our DFT code projects the states on free atoms' orbitals, made orthogonal by Löwdin's method, and our own script averages over energy, so counts and shares are approximate.", "A shell's centre is the mean energy of the middle 80% of its filled states, over all its element's atoms, and its marks are the means around their 10% and 90% points. Its count includes its share of the bonds, so a formally empty shell has one too.", "What a shell has below the lowest energy that is counted, as in the 2s bands of N, O and F, is left out, so its count can be short.", "Energies are from the valence-band top, and states are counted down to −12 eV, or −17 for Bi 6s and Ga 4s. A shell may have gaps between its marks, so its centre is a mean and needn't be a level. Weight in a distant band can pull a mark far out, and the centre too.", "The shares of the highest filled and the lowest empty state are means over any states that are degenerate with them. Those within 0.3 eV can differ, since a flatter band nearby can outweigh that state.", "The rest of the states lies in shells that aren't named, such as most elements' outer s, or in no orbital, as between the atoms. At the lowest empty state it is so large that the named shells are a poor description. Most metals' empty p shells aren't projected on, so their neighbours' counts and shares take in part of that weight.", "The empty d shell of Sr is projected on for the shares, and not for the counts.", "The d shell of Sr is wide enough to take in part of the neighbours' states, so its weight in the filled states can be too high.", "These states are calculated without spin–orbit coupling, which would split Bi 6p.", "The remaining notes are on the crystal's structure and ground state.", "With spin–orbit coupling a gap in r²SCAN is usually too narrow, so it needn't be nearer the real one than the gap without."], "caution": "The crystal's structure or ground state is in some doubt; see the notes after the results.", "structure": {"cell": {"a": 18.149, "c": 7.254}, "sites": [["Sr", "9b", 0.0837, 0.5226, 0], ["Sr", "9b", 0.1943, 0.7768, 0.816], ["Bi", "3a", 0, 0, 0.0135], ["Bi", "3a", 0, 0, 0.4271], ["Ga", "9b", 0.0218, 0.2821, 0.9594], ["Ga", "9b", 0.072, 0.6874, 0.1804], ["Ga", "9b", 0.0751, 0.875, 0.7829], ["Ga", "9b", 0.1948, 0.0745, 0.7008], ["O", "9b", 0, 0.088, 0.2238], ["O", "9b", 0.0152, 0.7395, 0.2696], ["O", "9b", 0.0329, 0.1494, 0.6213], ["O", "9b", 0.0494, 0.5909, 0.3052], ["O", "9b", 0.0685, 0.3901, 0.8704], ["O", "9b", 0.0741, 0.5172, 0.6346], ["O", "9b", 0.1278, 0.3862, 0.5053], ["O", "9b", 0.1498, 0.1196, 0.8705], ["O", "9b", 0.187, 0.7656, 0.1739]], "relaxed_in": "r²SCAN", "starting_structure": "a guess, made by putting other elements into another crystal's structure, and relaxing or resizing it with learned potentials"}, "values": {"filled_shells": {"Bi 6s": {"electrons_per_atom": 1.7, "centre_eV": -8.09, "lower_mark_eV": -9.2, "upper_mark_eV": -1.1}, "Bi 6p": {"electrons_per_atom": 1.4, "centre_eV": -2.73, "lower_mark_eV": -3.9, "upper_mark_eV": -0.8}, "Ga 4s": {"electrons_per_atom": 0.5, "centre_eV": -5.48, "lower_mark_eV": -7.1, "upper_mark_eV": -3.8}, "Ga 4p": {"electrons_per_atom": 0.8, "centre_eV": -3.27, "lower_mark_eV": -4.7, "upper_mark_eV": -1.8}, "O 2p": {"electrons_per_atom": 5.0, "centre_eV": -2.1, "lower_mark_eV": -4.7, "upper_mark_eV": -0.8}}, "shares_within_0.3_eV_of_the_valence_band_top_percent": {"O 2p": 76, "Bi 6s": 11, "Bi 6p": 10, "Sr 4d": 1, "the rest": 2}, "shares_within_0.3_eV_of_the_conduction_band_bottom_percent": {"Bi 6p": 22, "O 2p": 16, "Ga 4s": 15, "Ga 4p": 6, "Sr 4d": 2, "the rest": 38}, "shares_of_the_highest_filled_state_percent": {"O 2p": 78, "Bi 6s": 10, "Bi 6p": 10, "Sr 4d": 1, "the rest": 2}, "shares_of_the_lowest_empty_state_percent": {"Ga 4s": 18, "Bi 6p": 16, "O 2p": 14, "Ga 4p": 4, "Sr 4d": 2, "Bi 6s": 1, "the rest": 45}}, "ground_state": {"method": "r²SCAN", "program": "our DFT code", "energy_above_hull_meV_per_atom": 0, "magnetic_order": "none"}, "notes_on_the_results": {"notes": ["The remaining notes are on the crystal's structure and ground state.", "The ground state's band edges weren't searched for again with spin–orbit coupling, so its gap with that may be too wide.", "Without spin–orbit coupling, a wide gap in r²SCAN of an oxide of Bi is typically within about 10% of the measured edge of absorption."]}, "run_times": {"this_property": ["Our DFT code, r²SCAN single point with density of states, 2 runs (47 atoms, 4×4×4 k-mesh, 9×9×9 k-mesh for the density of states): 9.1 to 9.2 min each on 16 vCPUs (AMD EPYC).", "Of these, the runs added for the analysis of the shells (methods run: r²SCAN) used 2.4 vCPU-hours.", "Of these, the runs added for the analysis of the band edges (methods run: r²SCAN) used 2.4 vCPU-hours.", "A calculation may also rest on runs that weren't added for it."]}}